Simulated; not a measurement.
{"series": "The size of Be on a site of Si in crystals with a gap, at the charge -2", "what_changes": "the host", "about": "These values are gathered from the members' own records, and the series may have further members that aren't given here. A pair of members is compared in the methods that have both. The methods disagree on it if two put it in opposite orders, each by more than any stated margin, and it's otherwise too close to tell if one is within that margin. Signs are counted likewise. A percentage is null where the mean size is within the margin. Agreement between methods doesn't show that they're right.", "quantities": [{"quantity": "the relaxation volume with the Fermi level tied to the valence band's edge, in Å³", "methods_and_checks": ["Plane-wave PAW DFT, from supercells' stresses, with each method on its own lattice. Against measurements, and as a share of their mean size, HSE06 missed the volumes of 12 dopants in Si, Ge, GaAs and diamond by 20% on average, the pressure shifts of 16 levels in Si, Ge, GaAs and InP by 19%, and the traceless dipoles of 6 defects in Si and diamond by 26%, with every clear sign right. Most of those levels' shifts are largely the band's own. No other host was checked, and so no oxide or nitride."], "members": [{"member": "3C-SiC", "HSE06": -0.3, "DD-r²SCAN": -0.1, "r²SCAN": -0.4}, {"member": "4H-SiC", "HSE06": -0.5, "DD-r²SCAN": -0.3, "r²SCAN": -0.6}, {"member": "silicon", "HSE06": -7.5, "DD-r²SCAN": -7.3, "r²SCAN": -7.4}, {"member": "α-quartz", "note": "This volume may depend on the supercell."}]}]}